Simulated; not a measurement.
{"material": "I4₁/amd Sn(110) on P2₁/m V₂O₅(001)", "family": "metals on semiconductors and insulators", "design": {"substrate": "V2O5", "film": "Sn", "fit": 1}, "method": "One abrupt interface between two stoichiometric slabs in vacuum, at 0 K, with the film strained to the substrate. Indices are on the axes of each space group's standard setting. Each crystal was relaxed beforehand in r²SCAN+rVV10 in VASP. The learned potential PET-MAD ranked its faces and endings, and with D3 chose the arrangement, and but for magnetic metals and some other magnets set the film's thinning and inner displacements and each slab's far face, which DFT holds as they are. r²SCAN+rVV10 in our DFT code (PAW, 480 eV, dipole correction) relaxed up to 6 Å on each side of the interface, and the same atoms of each slab alone, for up to three pairs of endings. The values are those of the pair with the highest work of separation less the cost of its two cuts, which is the potential's less what the bare slabs gain in DFT. Band edges are those of the unstrained bulk crystals in HSE06, plus any spin–orbit shift from r²SCAN in VASP, lined up by the atoms' potentials in each slab's middle, and followed to the interface along any field there.", "check_against_measurements": {"summary": "The barriers were compared with published measurements on 249 pairs, whatever face was measured and with a pair's two barriers related by its measured gap, and were 0.45 eV off for electrons and 0.53 for holes (root mean square), with the largest misses on wide gaps. Their differences between two substrates under one metal beat predicting none, though for electrons only narrowly without the gaps of over 5 eV, but those between two metals on one substrate didn't: they were 0.44 eV off against 0.38, though 70% of those measured at 0.2 eV or more had the right sign. The works were compared with those of 62 pairs, mostly from liquid drops on ceramics or glass and then raised by 28% (the median by which the solid metals' calculated surface energies exceed their liquids' measured surface tensions), and were 0.76 J/m² too high on average, most of all on nitrides, SiC and diamond, and their differences were worse than predicting none (1.04 against 0.54 J/m²). The dipole is unchecked. Where two metals' barriers were calculated to differ by 0.65 eV or more, the measured difference was typically a third of that, so a ranking of metals is the calculation's, and may not hold in real contacts. The 25 electron barriers that were calculated at 0.6 eV or less, with 1.5 eV or more for holes, were 0.5 eV too low on average. About a fifth of the library was added after this comparison: most of its magnets, ordered alloys and semimetals, every crystal of over 24 atoms, and those with Pr, Nd or a noble gas. Eleven electron barriers with those metals, seven of them Cr's, were then 0.77 eV off, or 0.43 without Cr on BN, which was 2.2 eV too low. Three more were stopped unfinished.", "properties": {"electron barrier": {"bar": "missed, with an error in a change of substrate of 0.63 eV, against a bar of 0.40 and 1.31 for predicting no change", "least_change_taken_as_resolved": "0.65 eV"}, "hole barrier": {"bar": "missed, with an error in a change of substrate of 0.80 eV, against a bar of 0.40 and 1.71 for predicting no change", "least_change_taken_as_resolved": "0.8 eV"}}, "failed": {"a barrier's change between two metals on one substrate": "an error of 0.44 eV, against a bar of 0.40 and 0.38 for predicting no change", "work of separation": "an error in a change of 1.04 J/m², against a bar of 0.45 and 0.54 for predicting no change"}}, "known_limit": "Against measurements of liquid metals on crystals with a gap, this method's works of separation did worse than predicting no change. They are those of ideal, clean faces, and can be many times the measured ones, above all on diamond, SiC and nitrides.", "warnings": ["Nothing tests how far the two crystals would react in time, or whether this interface could be grown. Other faces, endings or oxygen contents can give very different values."], "caution": "Some of these results are doubtful; see the notes after them.", "substrate": {"formula": "V2O5", "space_group": "P2_1/m", "lattice_lengths_A": [6.248, 3.549, 6.996], "face": "(001)", "cells_in_the_ending": 1, "outer_planes_before_relaxing": "O, VO at 1.5 Å, O₂ at 2.2 Å, V at 2.8 Å", "on_the_relaxed_bare_face": "each element's outermost atom lies at a depth of 0.0 Å for O and 1.5 Å for V", "hse06_gap_eV": 2.83, "r2scan_rvv10_gap_without_spin_orbit_coupling_eV": 1.75, "spin_orbit_coupling_included": false, "bare_ionisation_energy_eV": 9.77, "bare_electron_affinity_eV": 6.94}, "film": {"formula": "Sn", "space_group": "I4_1/amd", "lattice_lengths_A": [5.836, 5.836, 3.185], "face": "(110)", "cells_in_the_ending": 1, "outer_planes_before_relaxing": "Sn, Sn at 2.1 Å", "note": "The lattice lengths are the unstrained crystal's, and the bare levels the strained film's.", "bare_work_function_eV": 4.56}, "fit": "5 cells of Sn(110) on 3 of V₂O₅(001), with [1-13] along [100], in 66.5 Å² and 156 atoms; the film is strained by +3.9% and −2.5% in the plane and −0.1% along its normal", "values": {"electron_barrier_eV": 0.29, "hole_barrier_eV": 2.54, "work_of_separation_J_per_m2": 1.01, "shortest_distance_across_A": 2.17, "interface_dipole_eV": -2.66}, "standard_errors": {"electron_barrier_eV": 0.2, "hole_barrier_eV": 0.2, "interface_dipole_eV": 0.2}, "definitions": {"electron_barrier_eV": "The substrate's conduction edge less the Fermi level.", "hole_barrier_eV": "The Fermi level less the substrate's valence edge.", "work_of_separation_J_per_m2": "The energy to part the interface into two relaxed slabs, with the film still strained.", "shortest_distance_across_A": "The shortest distance between an atom of the substrate and one of the film.", "interface_dipole_eV": "How far joining raises the film's levels against the substrate's, from where a common vacuum level puts them.", "standard_errors": "Rough allowances for tied endings, a field in a slab, charge in r²SCAN's bands or a semimetal's gap on the k-mesh. They aren't statistical, and leave out the method's own error."}, "search": ["the learned potential PET-MAD, with D3's dispersion, relaxed 32 placings, and has a work of separation of 0.94 J/m² for this one", "V₂O₅ ends, before relaxing and in one cell of its face, in O, VO at 1.5 Å, O₂ at 2.2 Å, V at 2.8 Å", "Sn ends, before relaxing and in one cell of its face, in Sn, Sn at 2.1 Å"], "other_endings": [], "bonding": "shortest distance across 2.17 Å (Sn–O, the film's atom first); contacts within 1.17 times their covalent radii and 0.7 Å of both atoms' shortest: Sn–O 12.0 per nm² at 2.17–2.35 Å", "structure": {"cell_A": [[0.0, 6.248, 0.0], [-10.647, 0.0, 0.0], [0.0, 0.0, 46.08]], "symbols": "O O V O O V O O V O O V O O O O V O O V O O V O O V O O O O V O O V O O V O O V O O O O V O O V O O V O O V O O O O V O O V O O V O O V O O O O V O O V O O V O O V O O O O V O O V O O V O O V O O O O V O O V O O V O O V O O O O V O O V O O V O O V O O Sn Sn Sn Sn Sn Sn Sn Sn Sn Sn Sn Sn Sn Sn Sn Sn Sn Sn Sn Sn Sn Sn Sn Sn Sn Sn Sn Sn Sn Sn", "substrate_atoms": 126, "positions_from_the_learned_potential_A": [[-4.43, 1.88, 6.85], [-4.44, 5.88, 8.23], [-4.43, 1.48, 8.35], [-6.21, 1.51, 8.96], [-4.44, 3.38, 9.09], [-4.44, 4.91, 9.65], [-6.21, 5.21, 10.11], [-4.44, 0.82, 10.59], [-6.21, 1.13, 11.04], [-6.21, 2.66, 11.57], [-4.44, 4.53, 11.74], [-6.21, 4.57, 12.34], [-6.21, 0.15, 12.47], [-4.44, 1.95, 13.84], [-6.21, 4.15, 13.85], [-4.44, 5.95, 15.22], [-4.44, 1.55, 15.36], [-6.21, 1.56, 15.96], [-4.44, 3.43, 16.12], [-4.44, 4.97, 16.65], [-6.21, 5.29, 17.12], [-4.44, 0.85, 17.56], [-6.21, 1.16, 18.04], [-6.21, 2.71, 18.57], [-4.44, 4.58, 18.72], [-6.21, 4.58, 19.32], [-6.21, 0.19, 19.47], [-4.44, 1.99, 20.84], [-6.21, 4.18, 20.85], [-4.48, 6.0, 22.26], [-4.45, 1.66, 22.35], [-6.22, 1.62, 23.0], [-4.44, 3.48, 23.13], [-4.44, 5.03, 23.63], [-6.22, 5.28, 24.23], [-4.45, 0.89, 24.64], [-6.22, 1.18, 25.02], [-6.21, 2.71, 25.71], [-4.42, 4.61, 25.76], [-6.2, 4.53, 26.17], [-6.22, 0.21, 26.56], [-6.11, 4.39, 27.96], [-0.88, 1.88, 6.85], [-0.89, 5.88, 8.23], [-0.89, 1.48, 8.35], [-2.66, 1.51, 8.96], [-0.89, 3.38, 9.09], [-0.89, 4.91, 9.65], [-2.66, 5.21, 10.11], [-0.89, 0.82, 10.59], [-2.67, 1.13, 11.04], [-2.66, 2.66, 11.57], [-0.89, 4.53, 11.74], [-2.66, 4.57, 12.34], [-2.66, 0.15, 12.47], [-0.89, 1.95, 13.84], [-2.66, 4.15, 13.85], [-0.89, 5.95, 15.22], [-0.89, 1.55, 15.36], [-2.66, 1.56, 15.96], [-0.89, 3.43, 16.12], [-0.89, 4.97, 16.65], [-2.66, 5.29, 17.12], [-0.89, 0.85, 17.56], [-2.66, 1.16, 18.04], [-2.66, 2.71, 18.57], [-0.89, 4.58, 18.72], [-2.66, 4.58, 19.32], [-2.66, 0.19, 19.47], [-0.89, 1.99, 20.84], [-2.66, 4.18, 20.85], [-0.87, 6.0, 22.24], [-0.88, 1.64, 22.35], [-2.67, 1.59, 22.97], [-0.89, 3.46, 23.11], [-0.89, 5.01, 23.62], [-2.67, 5.32, 24.14], [-0.89, 0.9, 24.62], [-2.67, 1.2, 24.93], [-2.66, 2.72, 25.6], [-0.88, 4.63, 25.64], [-2.63, 4.55, 26.19], [-2.66, 0.23, 26.52], [-2.38, 4.2, 27.8], [-7.98, 1.88, 6.85], [-7.99, 5.88, 8.23], [-7.98, 1.48, 8.35], [-9.76, 1.51, 8.96], [-7.99, 3.38, 9.09], [-7.99, 4.91, 9.65], [-9.76, 5.21, 10.11], [-7.99, 0.82, 10.59], [-9.76, 1.13, 11.04], [-9.76, 2.66, 11.57], [-7.99, 4.53, 11.74], [-9.76, 4.57, 12.34], [-9.76, 0.15, 12.47], [-7.99, 1.95, 13.84], [-9.76, 4.15, 13.85], [-7.99, 5.95, 15.22], [-7.99, 1.55, 15.36], [-9.76, 1.56, 15.96], [-7.99, 3.43, 16.12], [-7.99, 4.97, 16.65], [-9.76, 5.29, 17.12], [-7.99, 0.85, 17.56], [-9.76, 1.16, 18.04], [-9.76, 2.71, 18.57], [-7.99, 4.58, 18.72], [-9.76, 4.58, 19.32], [-9.76, 0.19, 19.47], [-7.99, 1.99, 20.84], [-9.76, 4.18, 20.85], [-7.96, 6.0, 22.25], [-7.98, 1.68, 22.36], [-9.75, 1.6, 22.98], [-7.99, 3.48, 23.14], [-7.99, 5.05, 23.62], [-9.75, 5.31, 24.17], [-7.98, 0.87, 24.64], [-9.77, 1.18, 24.95], [-9.75, 2.7, 25.62], [-8.0, 4.6, 25.82], [-9.77, 4.53, 26.2], [-9.78, 0.22, 26.55], [-10.04, 4.12, 27.84], [-0.57, 1.7, 39.23], [-9.09, 2.34, 37.26], [-10.16, 0.46, 35.1], [-10.08, 3.51, 33.07], [-0.61, 1.74, 31.07], [-9.53, 1.27, 28.43], [-2.7, 4.2, 39.23], [-0.57, 4.84, 37.26], [-1.64, 2.96, 35.1], [-1.55, 5.86, 33.02], [-2.92, 3.89, 31.04], [-0.81, 4.93, 29.22], [-6.96, 2.95, 39.23], [-4.83, 3.59, 37.26], [-5.9, 1.71, 35.1], [-5.82, 4.68, 33.05], [-7.18, 2.98, 31.11], [-5.05, 2.85, 29.07], [-4.83, 0.45, 39.23], [-2.7, 1.09, 37.26], [-3.77, 5.46, 35.1], [-3.69, 2.01, 33.13], [-4.5, 0.12, 30.93], [-2.53, 1.16, 28.43], [-9.09, 5.45, 39.23], [-6.96, 6.09, 37.26], [-8.03, 4.21, 35.1], [-7.95, 0.88, 33.04], [-8.9, 5.37, 30.88], [-6.62, 0.2, 28.68]], "relaxed_positions_A": [[-4.43, 1.88, 6.85], [-4.44, 5.88, 8.23], [-4.43, 1.48, 8.35], [-6.21, 1.51, 8.96], [-4.44, 3.38, 9.09], [-4.44, 4.91, 9.65], [-6.21, 5.21, 10.11], [-4.44, 0.82, 10.59], [-6.21, 1.13, 11.04], [-6.21, 2.66, 11.57], [-4.44, 4.53, 11.74], [-6.21, 4.57, 12.34], [-6.21, 0.15, 12.47], [-4.44, 1.95, 13.84], [-6.21, 4.15, 13.85], [-4.44, 5.95, 15.22], [-4.44, 1.55, 15.36], [-6.21, 1.56, 15.96], [-4.44, 3.43, 16.12], [-4.44, 4.97, 16.65], [-6.21, 5.29, 17.12], [-4.44, 0.85, 17.56], [-6.21, 1.16, 18.04], [-6.21, 2.71, 18.57], [-4.44, 4.58, 18.72], [-6.21, 4.58, 19.32], [-6.21, 0.19, 19.47], [-4.44, 1.99, 20.84], [-6.21, 4.18, 20.85], [-4.47, 6.0, 22.29], [-4.45, 1.66, 22.36], [-6.21, 1.59, 23.01], [-4.45, 3.46, 23.13], [-4.44, 5.02, 23.66], [-6.22, 5.28, 24.25], [-4.45, 0.85, 24.69], [-6.22, 1.18, 25.02], [-6.21, 2.68, 25.7], [-4.42, 4.6, 25.8], [-6.2, 4.55, 26.29], [-6.27, 0.18, 26.59], [-6.11, 4.27, 27.95], [-0.88, 1.88, 6.85], [-0.89, 5.88, 8.23], [-0.89, 1.48, 8.35], [-2.66, 1.51, 8.96], [-0.89, 3.38, 9.09], [-0.89, 4.91, 9.65], [-2.66, 5.21, 10.11], [-0.89, 0.82, 10.59], [-2.67, 1.13, 11.04], [-2.66, 2.66, 11.57], [-0.89, 4.53, 11.74], [-2.66, 4.57, 12.34], [-2.66, 0.15, 12.47], [-0.89, 1.95, 13.84], [-2.66, 4.15, 13.85], [-0.89, 5.95, 15.22], [-0.89, 1.55, 15.36], [-2.66, 1.56, 15.96], [-0.89, 3.43, 16.12], [-0.89, 4.97, 16.65], [-2.66, 5.29, 17.12], [-0.89, 0.85, 17.56], [-2.66, 1.16, 18.04], [-2.66, 2.71, 18.57], [-0.89, 4.58, 18.72], [-2.66, 4.58, 19.32], [-2.66, 0.19, 19.47], [-0.89, 1.99, 20.84], [-2.66, 4.18, 20.85], [-0.87, 6.0, 22.27], [-0.89, 1.64, 22.35], [-2.68, 1.58, 22.98], [-0.89, 3.45, 23.1], [-0.89, 5.0, 23.63], [-2.67, 5.3, 24.18], [-0.89, 0.89, 24.62], [-2.67, 1.2, 24.93], [-2.66, 2.68, 25.66], [-0.88, 4.58, 25.65], [-2.64, 4.59, 26.24], [-2.61, 0.21, 26.52], [-2.39, 4.24, 27.84], [-7.98, 1.88, 6.85], [-7.99, 5.88, 8.23], [-7.98, 1.48, 8.35], [-9.76, 1.51, 8.96], [-7.99, 3.38, 9.09], [-7.99, 4.91, 9.65], [-9.76, 5.21, 10.11], [-7.99, 0.82, 10.59], [-9.76, 1.13, 11.04], [-9.76, 2.66, 11.57], [-7.99, 4.53, 11.74], [-9.76, 4.57, 12.34], [-9.76, 0.15, 12.47], [-7.99, 1.95, 13.84], [-9.76, 4.15, 13.85], [-7.99, 5.95, 15.22], [-7.99, 1.55, 15.36], [-9.76, 1.56, 15.96], [-7.99, 3.43, 16.12], [-7.99, 4.97, 16.65], [-9.76, 5.29, 17.12], [-7.99, 0.85, 17.56], [-9.76, 1.16, 18.04], [-9.76, 2.71, 18.57], [-7.99, 4.58, 18.72], [-9.76, 4.58, 19.32], [-9.76, 0.19, 19.47], [-7.99, 1.99, 20.84], [-9.76, 4.18, 20.85], [-7.97, 6.0, 22.28], [-7.97, 1.67, 22.36], [-9.75, 1.6, 23.0], [-7.98, 3.47, 23.13], [-7.97, 5.03, 23.65], [-9.75, 5.29, 24.2], [-7.99, 0.85, 24.65], [-9.76, 1.17, 24.91], [-9.75, 2.59, 25.84], [-8.01, 4.56, 25.82], [-9.77, 4.62, 26.23], [-9.8, 0.17, 26.52], [-10.03, 4.15, 27.89], [-0.5, 1.53, 39.27], [-9.02, 2.17, 37.3], [-10.09, 0.29, 35.14], [-10.07, 3.54, 33.09], [-0.52, 1.69, 31.15], [-9.74, 1.82, 28.03], [-2.63, 4.03, 39.27], [-0.5, 4.67, 37.3], [-1.57, 2.79, 35.14], [-1.58, 5.91, 33.07], [-2.79, 3.89, 31.1], [-0.78, 5.09, 29.32], [-6.89, 2.78, 39.27], [-4.76, 3.42, 37.3], [-5.83, 1.54, 35.14], [-5.87, 4.84, 33.12], [-7.05, 2.98, 31.2], [-4.93, 2.77, 29.11], [-4.76, 0.28, 39.27], [-2.63, 0.92, 37.3], [-3.7, 5.29, 35.14], [-3.64, 1.93, 33.09], [-4.58, 0.06, 30.92], [-2.11, 1.36, 28.29], [-9.02, 5.28, 39.27], [-6.89, 5.92, 37.3], [-7.96, 4.04, 35.14], [-8.0, 0.89, 33.01], [-8.82, 5.29, 30.83], [-6.9, 0.57, 28.67]], "largest_force_eV_per_A": 0.02}, "notes_on_the_results": {"warnings": ["The Fermi level has reached r²SCAN's own conduction band, whose carriers hold it back, so the barriers are less sure. The edges are read just behind the relaxed atoms.", "The joined cell has rearranged, moving an atom of Sn in Sn by 1.2 Å, and another search could end elsewhere.", "In the joined cell, through much of the slab of Sn, some distances between neighbours have changed by about 0.4 Å beyond any strain, so it may no longer have the structure that is named."]}, "run_times": ["structure search with the learned potential PET-MAD and D3 (156 atoms): 306 s on 16 vCPUs (AMD EPYC).", "r²SCAN+rVV10 potentials and edges of a bulk crystal in our DFT code (14 atoms): 6 s on 16 vCPUs (AMD EPYC).", "HSE06 band edges of a bulk crystal in our DFT code (14 atoms): 11 s on 16 vCPUs (AMD EPYC).", "r²SCAN+rVV10 relaxation of a slab in our DFT code, 3 runs (30 to 156 atoms): 65 to 1,167 s each on 16 vCPUs (AMD EPYC, Intel Xeon).", "r²SCAN+rVV10 single point of a slab in our DFT code (156 atoms): 247 s on 60 vCPUs (Intel Xeon).", "r²SCAN+rVV10 single point of a slab in our DFT code, 2 runs (30 to 126 atoms): 73 to 230 s each on 16 vCPUs (Intel Xeon)."]}